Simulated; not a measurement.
{"material": "Pbcn MgTe₂O₅(110) on I4/mmm Ba₂ZrO₄(110)", "family": "junctions of semiconductors and insulators", "design": {"substrate": "Ba2ZrO4", "film": "MgTe2O5", "fit": 1}, "method": "One abrupt interface between two stoichiometric slabs in vacuum, at 0 K, with the film strained to the substrate. Indices are on the axes of each space group's standard setting. Each crystal was relaxed beforehand in r²SCAN+rVV10 in VASP. The learned potential PET-MAD ranked its faces and endings, and with D3 chose the arrangement, and but for magnetic metals and some other magnets set the film's thinning and inner displacements and each slab's far face, which DFT holds as they are. r²SCAN+rVV10 in our DFT code (PAW, 480 eV, dipole correction) relaxed up to 6 Å on each side of the interface, and the same atoms of each slab alone, for up to three pairs of endings. The values are those of the pair with the highest work of separation less the cost of its two cuts, which is the potential's less what the bare slabs gain in DFT. Band edges are those of the unstrained bulk crystals in HSE06, plus any spin–orbit shift from r²SCAN in VASP, lined up by the atoms' potentials in each slab's middle, and followed to the interface along any field there.", "check_against_measurements": {"summary": "The valence offsets were compared with published measurements on 103 pairs, whatever face was measured, and the conduction offsets on 40, many of them derived from measured gaps. They were 0.91 and 0.93 eV off (root mean square). Half of the valence offsets were within 0.38 eV, but 19 missed by over 1 eV, and the worst by 3.9 eV. Sorted afterwards, those with a face that is said to be made neutral by a partly filled plane, or with a warning of a field, did no better than predicting no change, and those with a gap of over 6 eV were about 1.2 eV off. The work and the dipole are unchecked. About a fifth of the library was added after this comparison: most of its magnets, ordered alloys and semimetals, every crystal of over 24 atoms, and those with Pr, Nd or a noble gas.", "properties": {"valence offset": {"bar": "missed, with a mean error in a change of 0.92 eV, against a bar of 0.35 and 1.76 for predicting no change", "least_change_taken_as_resolved": "0.95 eV"}, "conduction offset": {"bar": "missed, with a mean error in a change of 0.70 eV, against a bar of 0.35 and 1.42 for predicting no change", "least_change_taken_as_resolved": "0.95 eV"}}}, "known_limit": "Our DFT code often warns that a k-mesh, which is shifted off Γ, lacks the crystal's symmetry. For 107 bulk crystals with that warning, the HSE06 gaps were within 0.1 eV of VASP's. Its effect on the slabs is untested.", "warnings": ["Only those faces of MgTe₂O₅ that have small cells were tried, so it may have one of lower energy.", "Nothing tests how far the two crystals would react in time, or whether this interface could be grown. Other faces, endings or oxygen contents can give very different values."], "caution": "Some of these results are doubtful; see the notes after them.", "substrate": {"formula": "Ba2ZrO4", "space_group": "I4/mmm", "lattice_lengths_A": [4.182, 4.182, 13.431], "face": "(110)", "cells_in_the_ending": 1, "outer_planes_before_relaxing": "O, Ba₂ZrO₂ at 1.5 Å, O₂ at 3.0 Å (the cut goes through a plane of O₂, and leaves it partly filled, with O)", "on_the_relaxed_bare_face": "each element's outermost atom lies at a depth of 0.0 Å for O, 1.1 Å for Zr and 1.1 Å for Ba", "hse06_gap_eV": 4.61, "r2scan_rvv10_gap_without_spin_orbit_coupling_eV": 3.61, "spin_orbit_coupling_included": true, "bare_ionisation_energy_eV": 6.25, "bare_electron_affinity_eV": 1.64}, "film": {"formula": "MgTe2O5", "space_group": "Pbcn", "lattice_lengths_A": [7.217, 10.587, 5.939], "face": "(110)", "cells_in_the_ending": 1, "outer_planes_before_relaxing": "Mg₂O₂, O₂ at 0.4 Å, Te₂O₂ at 1.2 Å, O₄ at 2.4 Å (the cut goes through a plane of Mg₂O₄, and leaves it partly filled, with Mg₂O₂)", "on_the_relaxed_bare_face": "each element's outermost atom lies at a depth of 0.0 Å for O, 0.6 Å for Mg and 0.8 Å for Te", "note": "The lattice lengths are the unstrained crystal's, and the bare levels the strained film's.", "hse06_gap_eV": 3.27, "r2scan_rvv10_gap_without_spin_orbit_coupling_eV": 2.68, "spin_orbit_coupling_included": true, "bare_ionisation_energy_eV": 6.2, "bare_electron_affinity_eV": 2.93}, "fit": "1 cell of MgTe₂O₅(110) on 2 of Ba₂ZrO₄(110), with [001] along [1-10], in 79.4 Å² and 226 atoms; the film is strained by +4.8% and −0.4% in the plane and −1.3% along its normal", "values": {"valence_offset_eV": 1.29, "conduction_offset_eV": -0.05, "work_of_separation_J_per_m2": 1.12, "shortest_distance_across_A": 2.03, "interface_dipole_eV": 1.25, "alignment": "between types I and II, as the two conduction edges are nearly level"}, "standard_errors": {}, "definitions": {"valence_offset_eV": "The film's valence edge less the substrate's.", "conduction_offset_eV": "The film's conduction edge less the substrate's.", "work_of_separation_J_per_m2": "The energy to part the interface into two relaxed slabs, with the film still strained.", "shortest_distance_across_A": "The shortest distance between an atom of the substrate and one of the film.", "interface_dipole_eV": "How far joining raises the film's levels against the substrate's, from where a common vacuum level puts them."}, "search": ["the learned potential PET-MAD, with D3's dispersion, relaxed 32 placings, and has a work of separation of 1.13 J/m² for this one", "Ba₂ZrO₄ ends, before relaxing and in one cell of its face, in O, Ba₂ZrO₂ at 1.5 Å, O₂ at 3.0 Å (the cut goes through a plane of O₂, and leaves it partly filled, with O)", "MgTe₂O₅ ends, before relaxing and in one cell of its face, in Mg₂O₂, O₂ at 0.4 Å, Te₂O₂ at 1.2 Å, O₄ at 2.4 Å (the cut goes through a plane of Mg₂O₄, and leaves it partly filled, with Mg₂O₂)"], "other_endings": [], "bonding": "shortest distance across 2.03 Å (Mg–O, the film's atom first); contacts within 1.17 times their covalent radii and 0.7 Å of both atoms' shortest: Mg–O 3.8 per nm² at 2.03–2.09 Å, Te–O 1.3 per nm² at 2.05 Å, O–Zr 2.5 per nm² at 2.19–2.31 Å, O–Ba 7.6 per nm² at 2.70–3.00 Å, Te–Ba 1.3 per nm² at 3.49 Å", "structure": {"cell_A": [[5.914, 0.0, 0.0], [0.0, 13.431, 0.0], [0.0, 0.0, 57.6]], "symbols": "O Ba Ba Zr O O O O Ba Ba Zr O O O O Ba Ba Zr O O O O Ba Ba Zr O O O O Ba Ba Zr O O O O Ba Ba Zr O O O O Ba Ba Zr O O O O Ba Ba Zr O O O O Ba Ba Zr O O O O Ba Ba Zr O O O O Ba Ba Zr O O O O Ba Ba Zr O O O O Ba Ba Zr O O O O Ba Ba Zr O O O O O Mg Mg O O Te Te O O O O O O Te Te Te Te O O O O O O Te Te O O Mg Mg O O O O Mg Mg O O Te Te O O O O O O Te Te Te Te O O O O O O Te Te O O Mg Mg O O O O Mg Mg O O Te Te O O O O O O Te Te Te Te O O O O O O Te Te O O Mg Mg O O O O Mg Mg O O Te Te O O O O O O Te Te Te Te O O O O O O Te Te O O Mg Mg O O", "substrate_atoms": 98, "positions_from_the_learned_potential_A": [[3.99, 0.0, 6.63], [5.79, 4.67, 7.71], [2.83, 2.06, 7.71], [5.64, 0.0, 7.68], [0.18, 2.02, 7.67], [3.14, 4.7, 7.66], [1.61, 0.0, 9.06], [4.59, 13.43, 9.35], [2.97, 4.74, 10.67], [0.01, 1.98, 10.67], [2.93, 13.43, 10.63], [2.96, 2.13, 10.62], [5.91, 4.59, 10.62], [4.44, 0.0, 12.14], [1.48, 0.0, 12.14], [0.0, 4.73, 13.62], [2.96, 1.98, 13.62], [0.0, 0.0, 13.62], [0.0, 2.12, 13.62], [2.96, 4.6, 13.62], [1.48, 0.0, 15.09], [4.44, 0.0, 15.09], [2.96, 4.73, 16.57], [0.0, 1.98, 16.57], [2.96, 0.0, 16.57], [2.96, 2.12, 16.57], [0.0, 4.6, 16.57], [4.44, 0.0, 18.05], [1.48, 0.0, 18.05], [0.0, 4.73, 19.53], [2.96, 1.98, 19.53], [0.0, 0.0, 19.53], [0.0, 2.12, 19.53], [2.96, 4.6, 19.53], [1.48, 0.0, 21.01], [4.44, 0.0, 21.01], [2.97, 4.74, 22.46], [5.91, 1.94, 22.38], [2.95, 13.36, 22.54], [2.99, 2.06, 22.53], [5.9, 4.6, 22.38], [4.46, 13.14, 23.95], [1.55, 13.41, 24.08], [5.89, 4.57, 25.06], [3.02, 2.05, 25.34], [5.8, 0.11, 25.45], [5.6, 2.07, 24.93], [3.15, 4.61, 25.19], [4.43, 13.22, 26.9], [1.03, 6.72, 6.63], [2.83, 11.38, 7.71], [5.79, 8.77, 7.71], [2.68, 6.72, 7.68], [3.14, 8.74, 7.67], [0.18, 11.41, 7.66], [4.57, 6.72, 9.06], [1.64, 6.71, 9.35], [0.02, 11.46, 10.67], [2.97, 8.69, 10.67], [5.88, 6.72, 10.63], [0.0, 8.84, 10.62], [2.95, 11.3, 10.62], [1.48, 6.72, 12.14], [4.44, 6.72, 12.14], [2.96, 11.45, 13.62], [0.0, 8.7, 13.62], [2.96, 6.72, 13.62], [2.96, 8.83, 13.62], [0.0, 11.31, 13.62], [4.44, 6.72, 15.09], [1.48, 6.72, 15.09], [5.91, 11.45, 16.57], [2.96, 8.7, 16.57], [5.91, 6.72, 16.57], [5.91, 8.83, 16.57], [2.96, 11.31, 16.57], [1.48, 6.72, 18.05], [4.44, 6.72, 18.05], [2.96, 11.45, 19.53], [5.91, 8.7, 19.53], [2.96, 6.72, 19.53], [2.96, 8.83, 19.53], [5.91, 11.31, 19.53], [4.44, 6.72, 21.01], [1.48, 6.72, 21.01], [0.04, 11.44, 22.48], [2.95, 8.68, 22.58], [5.9, 6.75, 22.5], [0.04, 8.84, 22.49], [2.86, 11.27, 22.34], [1.55, 6.62, 23.91], [4.52, 6.77, 24.06], [2.87, 11.39, 25.73], [0.05, 8.69, 25.48], [2.8, 6.61, 25.56], [2.76, 8.7, 25.39], [0.31, 11.47, 25.77], [1.2, 6.42, 26.76], [2.68, 12.13, 50.97], [2.61, 5.41, 50.96], [2.61, 7.34, 50.4], [2.68, 0.62, 50.4], [2.2, 2.47, 50.86], [3.09, 9.19, 50.86], [3.73, 10.79, 50.19], [1.56, 4.07, 50.18], [0.83, 7.7, 49.64], [4.46, 0.98, 49.64], [3.32, 6.91, 48.58], [1.97, 0.2, 48.58], [2.47, 4.09, 48.45], [2.83, 10.81, 48.45], [4.14, 5.29, 48.14], [1.16, 12.0, 48.14], [4.24, 1.2, 47.83], [1.04, 7.92, 47.83], [5.6, 2.63, 47.63], [5.59, 9.34, 47.64], [5.24, 13.11, 47.32], [0.06, 6.39, 47.32], [1.48, 12.01, 46.3], [3.81, 5.3, 46.3], [4.14, 9.19, 46.26], [1.14, 2.47, 46.27], [0.83, 4.13, 45.44], [4.47, 10.84, 45.44], [5.6, 12.64, 45.36], [5.61, 5.92, 45.36], [5.17, 8.03, 45.15], [0.12, 1.32, 45.15], [3.08, 2.78, 44.87], [2.22, 9.49, 44.86], [2.65, 11.61, 44.65], [2.64, 4.89, 44.66], [1.46, 6.63, 44.51], [3.83, 13.35, 44.51], [4.1, 1.63, 43.78], [1.19, 8.35, 43.78], [0.88, 12.18, 43.74], [4.41, 5.46, 43.74], [3.09, 11.12, 42.63], [2.2, 4.4, 42.63], [2.65, 8.12, 42.43], [2.65, 1.4, 42.43], [4.05, 9.55, 42.22], [1.25, 2.83, 42.22], [4.2, 5.52, 41.91], [1.09, 12.24, 41.91], [5.6, 6.96, 41.69], [5.61, 0.24, 41.7], [5.16, 3.95, 41.49], [0.14, 10.66, 41.5], [1.46, 2.9, 40.39], [3.84, 9.61, 40.39], [4.15, 0.01, 40.35], [1.14, 6.73, 40.36], [0.87, 8.44, 39.62], [4.42, 1.73, 39.62], [5.6, 3.47, 39.48], [5.61, 10.18, 39.48], [5.17, 12.29, 39.27], [0.12, 5.58, 39.27], [3.08, 7.04, 38.98], [2.22, 0.32, 38.98], [2.65, 2.44, 38.77], [2.64, 9.16, 38.77], [1.46, 10.89, 38.63], [3.83, 4.18, 38.63], [4.1, 5.9, 37.89], [1.19, 12.61, 37.89], [0.88, 3.01, 37.86], [4.41, 9.72, 37.86], [3.09, 1.95, 36.75], [2.2, 8.67, 36.75], [2.65, 12.38, 36.55], [2.65, 5.66, 36.55], [4.05, 0.38, 36.34], [1.25, 7.09, 36.34], [4.2, 9.78, 36.02], [1.09, 3.07, 36.02], [5.6, 11.22, 35.81], [5.61, 4.5, 35.81], [5.16, 8.22, 35.61], [0.14, 1.49, 35.61], [1.46, 7.16, 34.5], [3.84, 0.44, 34.5], [4.15, 4.27, 34.47], [1.14, 10.99, 34.47], [0.87, 12.7, 33.73], [4.42, 5.99, 33.73], [5.6, 7.73, 33.59], [5.61, 1.01, 33.59], [5.17, 3.12, 33.38], [0.12, 9.84, 33.38], [3.08, 11.3, 33.1], [2.22, 4.59, 33.09], [2.65, 6.74, 32.94], [2.68, 13.41, 32.86], [1.51, 1.75, 32.78], [3.8, 8.49, 32.82], [4.14, 10.16, 32.02], [1.17, 3.43, 32.02], [0.85, 7.35, 32.01], [4.46, 0.56, 31.87], [2.97, 6.29, 30.88], [2.34, 12.85, 30.76], [2.66, 3.3, 30.67], [2.73, 9.93, 30.62], [4.02, 4.72, 30.5], [1.3, 11.32, 30.37], [4.23, 0.51, 30.01], [1.14, 7.36, 30.19], [5.84, 1.79, 29.75], [5.24, 8.37, 29.78], [5.19, 12.38, 29.63], [0.36, 5.72, 29.8], [1.44, 11.18, 28.53], [3.97, 4.72, 28.67], [3.88, 8.5, 28.42], [1.26, 2.21, 28.42], [0.42, 3.6, 27.53], [4.6, 9.97, 27.55], [5.57, 11.72, 27.7], [5.75, 5.53, 27.94], [4.46, 7.11, 27.24], [1.19, 0.83, 27.13]], "relaxed_positions_A": [[3.99, 0.0, 6.63], [5.79, 4.67, 7.71], [2.83, 2.06, 7.71], [5.64, 0.0, 7.68], [0.18, 2.02, 7.67], [3.14, 4.7, 7.66], [1.61, 0.0, 9.06], [4.59, 13.43, 9.35], [2.97, 4.74, 10.67], [0.01, 1.98, 10.67], [2.93, 13.43, 10.63], [2.96, 2.13, 10.62], [5.91, 4.59, 10.62], [4.44, 0.0, 12.14], [1.48, 0.0, 12.14], [0.0, 4.73, 13.62], [2.96, 1.98, 13.62], [0.0, 0.0, 13.62], [0.0, 2.12, 13.62], [2.96, 4.6, 13.62], [1.48, 0.0, 15.09], [4.44, 0.0, 15.09], [2.96, 4.73, 16.57], [0.0, 1.98, 16.57], [2.96, 0.0, 16.57], [2.96, 2.12, 16.57], [0.0, 4.6, 16.57], [4.44, 0.0, 18.05], [1.48, 0.0, 18.05], [0.0, 4.73, 19.53], [2.96, 1.98, 19.53], [0.0, 0.0, 19.53], [0.0, 2.12, 19.53], [2.96, 4.6, 19.53], [1.48, 0.0, 21.01], [4.44, 0.0, 21.01], [2.96, 4.74, 22.42], [5.91, 1.94, 22.36], [2.94, 13.36, 22.51], [2.99, 2.08, 22.51], [5.95, 4.65, 22.45], [4.43, 13.19, 23.94], [1.54, 13.43, 24.05], [5.88, 4.54, 25.07], [3.01, 2.0, 25.31], [5.81, 0.11, 25.42], [5.62, 2.08, 24.92], [3.13, 4.56, 25.11], [4.42, 13.23, 26.86], [1.03, 6.72, 6.63], [2.83, 11.38, 7.71], [5.79, 8.77, 7.71], [2.68, 6.72, 7.68], [3.14, 8.74, 7.67], [0.18, 11.41, 7.66], [4.57, 6.72, 9.06], [1.64, 6.71, 9.35], [0.02, 11.46, 10.67], [2.97, 8.69, 10.67], [5.88, 6.72, 10.63], [0.0, 8.84, 10.62], [2.95, 11.3, 10.62], [1.48, 6.72, 12.14], [4.44, 6.72, 12.14], [2.96, 11.45, 13.62], [0.0, 8.7, 13.62], [2.96, 6.72, 13.62], [2.96, 8.83, 13.62], [0.0, 11.31, 13.62], [4.44, 6.72, 15.09], [1.48, 6.72, 15.09], [5.91, 11.45, 16.57], [2.96, 8.7, 16.57], [5.91, 6.72, 16.57], [5.91, 8.83, 16.57], [2.96, 11.31, 16.57], [1.48, 6.72, 18.05], [4.44, 6.72, 18.05], [2.96, 11.45, 19.53], [5.91, 8.7, 19.53], [2.96, 6.72, 19.53], [2.96, 8.83, 19.53], [5.91, 11.31, 19.53], [4.44, 6.72, 21.01], [1.48, 6.72, 21.01], [0.03, 11.45, 22.49], [2.96, 8.68, 22.44], [5.9, 6.78, 22.52], [0.03, 8.86, 22.45], [2.87, 11.26, 22.37], [1.59, 6.81, 23.96], [4.49, 6.85, 24.07], [2.85, 11.5, 25.8], [0.11, 8.66, 25.55], [2.83, 6.47, 25.59], [2.76, 8.68, 26.16], [0.28, 11.45, 25.66], [1.21, 6.26, 26.72], [2.65, 12.11, 50.83], [2.58, 5.39, 50.83], [2.58, 7.32, 50.27], [2.65, 0.6, 50.27], [2.17, 2.45, 50.73], [3.07, 9.17, 50.73], [3.7, 10.77, 50.06], [1.53, 4.05, 50.05], [0.8, 7.68, 49.51], [4.43, 0.96, 49.51], [3.29, 6.89, 48.45], [1.94, 0.18, 48.45], [2.45, 4.07, 48.32], [2.8, 10.79, 48.32], [4.11, 5.26, 48.01], [1.13, 11.98, 48.01], [4.22, 1.18, 47.7], [1.01, 7.9, 47.7], [5.57, 2.61, 47.5], [5.56, 9.32, 47.51], [5.21, 13.09, 47.18], [0.03, 6.37, 47.19], [1.45, 11.99, 46.17], [3.79, 5.28, 46.17], [4.12, 9.16, 46.13], [1.11, 2.45, 46.13], [0.8, 4.11, 45.31], [4.44, 10.82, 45.31], [5.57, 12.61, 45.23], [5.58, 5.9, 45.23], [5.15, 8.01, 45.02], [0.09, 1.29, 45.02], [3.05, 2.76, 44.74], [2.19, 9.47, 44.73], [2.63, 11.59, 44.52], [2.61, 4.87, 44.53], [1.44, 6.61, 44.38], [3.8, 13.32, 44.38], [4.07, 1.61, 43.65], [1.16, 8.32, 43.64], [0.85, 12.15, 43.61], [4.38, 5.44, 43.61], [3.07, 11.1, 42.5], [2.18, 4.38, 42.5], [2.62, 8.09, 42.3], [2.62, 1.38, 42.3], [4.02, 9.52, 42.09], [1.22, 2.81, 42.09], [4.17, 5.5, 41.78], [1.06, 12.22, 41.78], [5.57, 6.94, 41.56], [5.58, 0.22, 41.57], [5.13, 3.93, 41.36], [0.11, 10.64, 41.37], [1.43, 2.87, 40.26], [3.81, 9.59, 40.26], [4.12, -0.01, 40.22], [1.11, 6.71, 40.23], [0.84, 8.42, 39.49], [4.39, 1.71, 39.49], [5.57, 3.45, 39.35], [5.58, 10.16, 39.35], [5.15, 12.27, 39.14], [0.09, 5.56, 39.14], [3.05, 7.02, 38.85], [2.19, 0.3, 38.84], [2.63, 2.42, 38.64], [2.61, 9.13, 38.64], [1.44, 10.87, 38.5], [3.8, 4.16, 38.49], [4.07, 5.87, 37.76], [1.16, 12.59, 37.76], [0.85, 2.98, 37.73], [4.38, 9.7, 37.73], [3.07, 1.93, 36.62], [2.18, 8.64, 36.62], [2.62, 12.35, 36.42], [2.62, 5.64, 36.42], [4.02, 0.35, 36.21], [1.22, 7.07, 36.21], [4.17, 9.76, 35.89], [1.06, 3.05, 35.89], [5.57, 11.2, 35.68], [5.58, 4.48, 35.68], [5.13, 8.19, 35.48], [0.11, 1.47, 35.48], [1.43, 7.13, 34.37], [3.81, 0.42, 34.37], [4.12, 4.25, 34.34], [1.11, 10.97, 34.34], [0.84, 12.68, 33.6], [4.39, 5.97, 33.6], [5.57, 7.71, 33.46], [5.58, 0.99, 33.46], [5.15, 3.1, 33.25], [0.09, 9.82, 33.25], [3.05, 11.28, 32.97], [2.19, 4.56, 32.96], [2.61, 6.71, 32.72], [2.65, 13.4, 32.74], [1.48, 1.74, 32.68], [3.75, 8.48, 32.71], [4.09, 10.12, 31.88], [1.16, 3.41, 31.89], [0.81, 7.41, 31.87], [4.46, 0.53, 31.76], [2.98, 6.19, 30.71], [2.34, 12.85, 30.63], [2.58, 3.24, 30.54], [2.65, 9.92, 30.52], [4.0, 4.67, 30.37], [1.29, 11.32, 30.28], [4.24, 0.5, 29.92], [0.84, 7.48, 30.03], [5.9, 1.69, 29.65], [5.1, 8.38, 29.67], [5.15, 12.35, 29.54], [0.18, 5.75, 29.78], [1.45, 11.19, 28.43], [3.97, 4.56, 28.53], [3.61, 8.5, 28.02], [1.35, 2.09, 28.38], [0.55, 3.5, 27.5], [4.64, 9.96, 27.47], [5.57, 11.69, 27.65], [5.73, 5.4, 27.92], [4.46, 6.99, 27.14], [1.21, 0.72, 27.06]], "largest_force_eV_per_A": 0.112}, "notes_on_the_results": {"warnings": ["Ba₂ZrO₄'s bare levels, and so the dipole, are those of its partly filled plane, and may be far from a real surface's. So may the line-up, where the crystals hardly bond.", "MgTe₂O₅'s bare levels, and so the dipole, are those of its partly filled plane, and may be far from a real surface's. So may the line-up, where the crystals hardly bond.", "The crystals have begun to react or mix, and the values include that. These atoms have lost at least half of their shortest bonds to their own crystal, and are bonded to the other: 1 O of MgTe₂O₅ (from Mg to Zr)."]}, "run_times": ["structure search with the learned potential PET-MAD and D3 (226 atoms): 1,012 s on 16 vCPUs (AMD EPYC).", "r²SCAN+rVV10 potentials and edges of a bulk crystal in our DFT code, 2 runs (7 to 32 atoms): 8 s each on 16 vCPUs (AMD EPYC).", "HSE06 band edges of a bulk crystal in our DFT code (7 atoms): 9 s on 16 vCPUs (AMD EPYC).", "HSE06 band edges of a bulk crystal in our DFT code (32 atoms): 12 s on 60 vCPUs (AMD EPYC).", "r²SCAN+rVV10 relaxation of a slab in our DFT code, 3 runs (98 to 226 atoms): 148 to 3,421 s each on 16 vCPUs (Intel Xeon).", "r²SCAN+rVV10 single point of a slab in our DFT code, 3 runs (98 to 226 atoms): 97 to 900 s each on 16 vCPUs (Intel Xeon)."]}